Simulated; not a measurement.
{"formula": "CaLa6Se8", "space_group": "Fm-3m", "property": "orbital make-up of the electronic states", "method": {"name": "r²SCAN+rVV10, with Löwdin's projections of the states", "program": "our DFT code", "known_error": "In our tests on 61 crystals, our DFT code and VASP agreed within 0.05 eV on a centre and 1 point on a share nine times in ten, but another choice of orbitals often changes a share by 10 to 60% of itself, and typically moves a centre by 0.1 eV, or by 0.3 for an early metal's d and 0.7 for a metal's p."}, "notes": ["Our DFT code projects the states on free atoms' orbitals, made orthogonal by Löwdin's method, and our own script averages over energy, so counts and shares are approximate.", "A shell's centre is the mean energy of the middle 80% of its filled states, over all its element's atoms, and its marks are the means around their 10% and 90% points. Its count includes its share of the bonds, so a formally empty shell has one too.", "Energies are from the Fermi level, and states are counted down to −12 eV, or −17 for La 5d and Se 4p. A shell may have gaps between its marks, so its centre is a mean and needn't be a level. Weight in a distant band can pull a mark far out, and the centre too.", "Densities of states are of both spins, and are converged to about 5%, except beside narrow peaks and in dips. Those at the Fermi level are averaged over about 0.1 eV, so beside a steep edge they take in its tail.", "The rest of the states lies in shells that aren't named, such as most elements' outer s, or in no orbital, as between the atoms. Most metals' empty p shells aren't projected on, so their neighbours' counts and shares take in part of that weight.", "The empty d shell of Ca is projected on for the shares, and not for the counts.", "The d shells of Ca and La are wide enough to take in part of the neighbours' states, so their weight in the filled states and at the Fermi level can be too high.", "The f shell of La is empty in the free atom, so its count is mixed in from other states, and its weight in the filled states and at the Fermi level depends much on the projection.", "These states are calculated without spin–orbit coupling, which would split Se 4p."], "values": {"filled_shells": {"La 5d": {"electrons_per_atom": 2.0, "centre_eV": null, "lower_mark_eV": null, "upper_mark_eV": -0.4}, "La 4f": {"electrons_per_atom": 0.2, "centre_eV": -2.74, "lower_mark_eV": -4.4, "upper_mark_eV": -0.2}, "Se 4p": {"electrons_per_atom": 4.6, "centre_eV": -3.94, "lower_mark_eV": -5.0, "upper_mark_eV": -3.0}}, "states_at_the_fermi_level_per_eV_per_atom": 0.3, "mean_states_per_eV_per_atom_in_ranges_from_the_fermi_level": {"−1.5 to 0 eV": 0.18, "−0.3 to 0 eV": 0.28, "0 to 0.3 eV": 0.34, "0 to 1.5 eV": 1.02}, "shares_at_the_fermi_level_percent": {"La 5d": 72, "La 4f": 16, "Se 4p": 7, "Ca 3d": 2, "the rest": 4}, "states_at_the_fermi_level_per_eV_per_atom_of_its_element": {"Ca 3d": 0.069, "La 5d": 0.53, "La 4f": 0.12, "Se 4p": 0.036}}, "structure": {"cell": {"a": 12.104}, "sites": [["Ca", "4a", 0, 0, 0], ["La", "24d", 0, 0.25, 0.25], ["Se", "8c", 0.25, 0.25, 0.25], ["Se", "24e", 0.2452, 0, 0]], "relaxed_in": "r²SCAN+rVV10", "starting_structure": "a guess, made by putting other elements into a known structure and scaling its cell"}, "ground_state": {"method": "r²SCAN+rVV10", "program": "our DFT code", "energy_above_hull_meV_per_atom": 21, "magnetic_order": "none"}, "notes_on_the_results": {"notes": ["Part of La 5d lies far down, among the s bands, which pull its lower mark down to −10.0 eV, and can pull its centre too, which comes out at −3.57 eV, so neither is given as a value.", "Within 1.5 eV of the Fermi level the density of states, per eV and atom and averaged over about 0.1 eV, is highest (4.80) at the upper end of that range. Unaveraged, it is under 0.002, as in a gap or a very light band, from about −2.67 to −1.22 eV."]}, "run_times": {"this_property": ["Our DFT code, r²SCAN+rVV10 single point with density of states, 2 runs (15 atoms, 5×5×5 k-mesh, 10×10×10 k-mesh for the density of states): 18 to 43 s each on 16 vCPUs.", "Of these, the runs added for the analysis of the shells (methods run: r²SCAN+rVV10) used 4.8 vCPU-minutes.", "Of these, the runs added for the analysis of the Fermi level (methods run: r²SCAN+rVV10) used 11 vCPU-minutes.", "A calculation may also rest on runs that weren't added for it."]}}